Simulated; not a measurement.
{"material": "amorphous Si₈₇Sr₁₃ oxynitride with 22% N", "family": "silicate, aluminate and oxynitride glasses", "design": {"Al": 0, "Mg": 0, "Sr": 13, "La": 0, "Y": 0, "Sc": 0, "Ta": 0, "Ti": 0, "nitrogen": 22}, "nominal_atomic_percent": {"Si": 32.41, "Sr": 4.84, "O": 48.95, "N": 13.8}, "method": "One small cell of this glass, which a learned potential quenched from the melt. r²SCAN in the DFT code relaxed the atoms without spin, in a cell whose volume the potential had set, and HSE06 was run on the result. A gap lies between a cell's highest filled and lowest empty levels at Γ, so tail and defect states count. The formation energy is from the elements' crystals and O₂ and N₂ molecules, with no correction. The quench is many orders of magnitude faster than any real melt's, and the glass has no hydrogen or pores, so a deposited film may be denser or lighter. This composition may crystallise, unmix or lose nitrogen when it is really melted.", "check_against_measurements": "None of these values has been checked against measurements.", "atoms_in_the_cell": {"N": 10, "O": 39, "Si": 25, "Sr": 4}, "shows_crystalline_order": false, "formation_energy_ev_per_atom": -2.541, "r2scan_gap_ev": 3.562, "hse06_gap_ev": 4.502, "relaxation": {"converged": true, "steps": 5, "energy_change_ev": -0.11, "largest_force_left_ev_per_angstrom": 0.064}, "structure_from_the_learned_potential": {"cubic_cell_side_angstrom": 10.286, "positions_angstrom": {"N": [[6.814, 2.306, 4.021], [6.472, 4.721, 5.441], [5.139, 2.341, 6.034], [7.667, 7.129, 9.283], [3.752, 3.07, 1.456], [3.024, 6.373, 7.875], [7.727, 1.097, 6.486], [3.951, 3.575, 4.21], [9.029, 9.39, 8.037], [9.831, 5.66, 7.389]], "O": [[2.446, 8.111, 2.453], [10.216, 8.86, 2.47], [1.678, 6.383, 5.548], [1.334, 4.773, 9.109], [7.011, 4.194, 9.623], [0.811, 8.04, 7.209], [7.835, 1.521, 9.128], [2.761, 3.823, 6.802], [9.28, 2.714, 2.553], [2.609, 1.451, 5.705], [1.615, 10.097, 0.866], [9.601, 7.306, 5.121], [3.02, 1.415, 9.577], [6.484, 6.953, 4.049], [7.655, 8.249, 2.378], [8.821, 9.314, 0.313], [7.143, 2.353, 1.26], [7.117, 5.894, 1.44], [6.509, 7.275, 6.676], [5.113, 7.465, 9.0], [5.034, 7.469, 1.95], [0.334, 2.145, 4.707], [1.7, 0.162, 3.552], [3.757, 3.978, 9.165], [5.384, 2.094, 9.663], [8.255, 0.38, 2.679], [3.195, 8.587, 6.254], [6.523, 9.48, 8.248], [3.141, 5.611, 2.574], [0.071, 7.324, 9.593], [3.091, 6.818, 0.267], [3.145, 9.045, 9.226], [0.376, 10.228, 5.903], [9.273, 5.163, 10.176], [9.744, 4.561, 4.348], [1.501, 3.729, 2.913], [5.806, 10.094, 5.129], [1.165, 0.14, 8.435], [4.308, 6.374, 5.434]], "Si": [[3.156, 3.92, 2.698], [7.699, 5.588, 10.198], [0.08, 3.314, 3.594], [3.054, 7.02, 6.246], [7.819, 1.986, 2.661], [5.66, 3.47, 4.722], [6.406, 1.256, 5.433], [5.917, 6.265, 5.448], [2.21, 0.041, 9.665], [0.311, 9.54, 7.377], [6.475, 7.801, 8.246], [1.283, 0.876, 4.95], [0.217, 6.773, 6.329], [3.512, 7.428, 9.116], [1.478, 9.428, 2.322], [7.773, 0.334, 7.965], [6.879, 2.568, 9.971], [6.536, 7.069, 2.428], [3.519, 2.847, 5.72], [9.014, 8.244, 9.371], [3.492, 6.985, 1.811], [8.736, 9.333, 1.901], [0.012, 5.727, 8.993], [3.925, 2.696, 10.169], [2.707, 4.711, 8.207]], "Sr": [[7.947, 8.933, 5.086], [8.611, 3.734, 6.311], [4.289, 0.044, 7.184], [0.586, 6.368, 3.3]]}}, "structure_relaxed_by_dft": {"cubic_cell_side_angstrom": 10.286, "positions_angstrom": {"N": [[6.816, 2.287, 4.029], [6.494, 4.725, 5.388], [5.148, 2.349, 6.025], [7.678, 7.124, 9.264], [3.749, 3.089, 1.461], [3.029, 6.364, 7.877], [7.731, 1.073, 6.454], [3.956, 3.605, 4.216], [9.032, 9.4, 8.034], [9.811, 5.683, 7.4]], "O": [[2.444, 8.115, 2.463], [10.214, 8.863, 2.47], [1.678, 6.389, 5.564], [1.332, 4.765, 9.126], [7.019, 4.194, 9.625], [0.797, 8.039, 7.231], [7.796, 1.524, 9.11], [2.74, 3.824, 6.805], [9.29, 2.707, 2.551], [2.625, 1.468, 5.683], [1.627, 10.092, 0.881], [9.61, 7.31, 5.116], [3.028, 1.409, 9.591], [6.476, 6.958, 4.036], [7.659, 8.246, 2.367], [8.829, 9.318, 0.308], [7.145, 2.363, 1.266], [7.116, 5.899, 1.427], [6.504, 7.254, 6.667], [5.119, 7.458, 8.994], [5.036, 7.462, 1.948], [0.322, 2.139, 4.708], [1.695, 0.154, 3.564], [3.763, 3.967, 9.156], [5.374, 2.098, 9.681], [8.26, 0.38, 2.672], [3.219, 8.576, 6.286], [6.525, 9.465, 8.191], [3.123, 5.632, 2.591], [0.07, 7.333, 9.607], [3.106, 6.821, 0.273], [3.152, 9.037, 9.228], [0.41, 10.238, 5.932], [9.279, 5.172, 10.182], [9.729, 4.549, 4.336], [1.492, 3.741, 2.928], [5.779, 10.092, 5.132], [1.171, 0.133, 8.466], [4.3, 6.364, 5.421]], "Si": [[3.148, 3.924, 2.707], [7.706, 5.584, 10.191], [0.08, 3.309, 3.6], [3.057, 7.015, 6.249], [7.829, 1.996, 2.67], [5.664, 3.465, 4.708], [6.395, 1.244, 5.42], [5.904, 6.249, 5.431], [2.232, 0.03, 9.68], [0.329, 9.541, 7.394], [6.472, 7.793, 8.23], [1.294, 0.887, 4.96], [0.211, 6.777, 6.336], [3.515, 7.424, 9.116], [1.479, 9.425, 2.335], [7.766, 0.338, 7.941], [6.869, 2.569, 9.982], [6.537, 7.071, 2.424], [3.532, 2.869, 5.719], [9.021, 8.244, 9.363], [3.492, 6.99, 1.825], [8.74, 9.338, 1.896], [0.017, 5.727, 8.99], [3.923, 2.705, 10.186], [2.701, 4.702, 8.213]], "Sr": [[7.898, 8.92, 5.091], [8.596, 3.738, 6.307], [4.289, 0.064, 7.147], [0.578, 6.343, 3.315]]}}, "run_times": ["a learned potential's quench at 7 K/ps in LAMMPS, 4 melts to a run, 4 runs (395 to 405 atoms): 3,118 to 4,052 s each on 4 vCPUs (AMD EPYC, Intel Xeon).", "a learned potential's quench of 6 small cells in LAMMPS (83 atoms): 206 s on 4 vCPUs (AMD EPYC).", "r²SCAN relaxation, 6 runs (78 to 83 atoms): 24 to 62 s each on 16 vCPUs (AMD EPYC, Intel Xeon).", "r²SCAN single point, 6 runs (78 to 83 atoms): 6 to 9 s each on 16 vCPUs (AMD EPYC, Intel Xeon).", "HSE06 single point, 6 runs (78 to 83 atoms): 11 to 18 s each on 16 vCPUs (AMD EPYC)."]}